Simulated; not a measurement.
{"material": "P4₂/nmc Zn₃P₂(001) on Pnma LaBO₃(100)", "family": "junctions of semiconductors and insulators", "design": {"substrate": "LaBO3", "film": "Zn3P2", "fit": 1}, "method": "One abrupt interface between two stoichiometric slabs in vacuum, at 0 K, with the film strained to the substrate. Indices are on the axes of each space group's standard setting. Each crystal was relaxed beforehand in r²SCAN+rVV10 in VASP. The learned potential PET-MAD ranked its faces and endings, and with D3 chose the arrangement, and but for magnetic metals and some other magnets set the film's thinning and inner displacements and each slab's far face, which DFT holds as they are. r²SCAN+rVV10 in our DFT code (PAW, 480 eV, dipole correction) relaxed up to 6 Å on each side of the interface, and the same atoms of each slab alone, for up to three pairs of endings. The values are those of the pair with the highest work of separation less the cost of its two cuts, which is the potential's less what the bare slabs gain in DFT. Band edges are those of the unstrained bulk crystals in HSE06, plus any spin–orbit shift from r²SCAN in VASP, lined up by the atoms' potentials in each slab's middle, and followed to the interface along any field there.", "check_against_measurements": {"summary": "The valence offsets were compared with published measurements on 103 pairs, whatever face was measured, and the conduction offsets on 40, many of them derived from measured gaps. They were 0.91 and 0.93 eV off (root mean square). Half of the valence offsets were within 0.38 eV, but 19 missed by over 1 eV, and the worst by 3.9 eV. Sorted afterwards, those with a face that is said to be made neutral by a partly filled plane, or with a warning of a field, did no better than predicting no change, and those with a gap of over 6 eV were about 1.2 eV off. The work and the dipole are unchecked. About a fifth of the library was added after this comparison: most of its magnets, ordered alloys and semimetals, every crystal of over 24 atoms, and those with Pr, Nd or a noble gas.", "properties": {"valence offset": {"bar": "missed, with a mean error in a change of 0.92 eV, against a bar of 0.35 and 1.76 for predicting no change", "least_change_taken_as_resolved": "0.95 eV"}, "conduction offset": {"bar": "missed, with a mean error in a change of 0.70 eV, against a bar of 0.35 and 1.42 for predicting no change", "least_change_taken_as_resolved": "0.95 eV"}}}, "warnings": ["Only those faces of Zn₃P₂ that have small cells were tried, so it may have one of lower energy.", "Nothing tests how far the two crystals would react in time, or whether this interface could be grown. Other faces, endings or oxygen contents can give very different values."], "caution": "Some of these results are doubtful; see the notes after them.", "substrate": {"formula": "LaBO3", "space_group": "Pnma", "lattice_lengths_A": [5.806, 5.108, 8.235], "face": "(100)", "cells_in_the_ending": 1, "outer_planes_before_relaxing": "BO₃, La₂ at 1.0 Å, BO₃ at 1.9 Å, BO₃ at 2.9 Å", "on_the_relaxed_bare_face": "each element's outermost atom lies at a depth of 0.0 Å for B, 0.0 Å for O and 0.8 Å for La", "hse06_gap_eV": 6.73, "r2scan_rvv10_gap_without_spin_orbit_coupling_eV": 5.33, "spin_orbit_coupling_included": true, "bare_ionisation_energy_eV": 7.16, "bare_electron_affinity_eV": 0.42}, "film": {"formula": "Zn3P2", "space_group": "P4_2/nmc", "lattice_lengths_A": [7.996, 7.996, 11.306], "face": "(001)", "cells_in_the_ending": 1, "outer_planes_before_relaxing": "P₂, Zn₂ at 1.2 Å, Zn₄ at 1.6 Å, P₄ at 2.9 Å (the cut goes through a plane of P₄, and leaves it partly filled, with P₂)", "on_the_relaxed_bare_face": "each element's outermost atom lies at a depth of 0.0 Å for P and 0.2 Å for Zn", "note": "The lattice lengths are the unstrained crystal's, and the bare levels the strained film's.", "hse06_gap_eV": 1.17, "r2scan_rvv10_gap_without_spin_orbit_coupling_eV": 0.67, "spin_orbit_coupling_included": true, "bare_ionisation_energy_eV": 4.52, "bare_electron_affinity_eV": 3.35}, "fit": "2 cells of Zn₃P₂(001) on 3 of LaBO₃(100), with [100] along [001], in 126.2 Å² and 370 atoms; the film is strained by +3.0% and −4.2% in the plane and +0.7% along its normal", "values": {"valence_offset_eV": 3.4, "conduction_offset_eV": -2.16, "work_of_separation_J_per_m2": 0.87, "shortest_distance_across_A": 1.92, "interface_dipole_eV": 0.76, "alignment": "straddling (type I), with the lower conduction edge in Zn₃P₂ and the higher valence edge in Zn₃P₂"}, "standard_errors": {}, "definitions": {"valence_offset_eV": "The film's valence edge less the substrate's.", "conduction_offset_eV": "The film's conduction edge less the substrate's.", "work_of_separation_J_per_m2": "The energy to part the interface into two relaxed slabs, with the film still strained.", "shortest_distance_across_A": "The shortest distance between an atom of the substrate and one of the film.", "interface_dipole_eV": "How far joining raises the film's levels against the substrate's, from where a common vacuum level puts them."}, "search": ["the learned potential PET-MAD, with D3's dispersion, relaxed 32 placings of 2 pairs of endings, and has a work of separation of 0.95 J/m² for this one", "LaBO₃ ends, before relaxing and in one cell of its face, in BO₃, La₂ at 1.0 Å, BO₃ at 1.9 Å, BO₃ at 2.9 Å", "Zn₃P₂ ends, before relaxing and in one cell of its face, in P₂, Zn₂ at 1.2 Å, Zn₄ at 1.6 Å, P₄ at 2.9 Å (the cut goes through a plane of P₄, and leaves it partly filled, with P₂)"], "other_endings": ["in the same DFT with Zn₃P₂ ending in Zn₂, P₂ at 1.2 Å, Zn₄ at 2.7 Å (the cut goes through a plane of P₄, and leaves it partly filled, with P₂), which ranks 0.10 J/m² behind: valence offset +3.86 eV, conduction offset −1.70 eV, dipole +1.03 eV and work of separation 0.83 J/m², with a bare ionisation energy of 4.33 eV for Zn₃P₂ and Zn–O nearest across (its joined cell's furthest atom, of Zn, moved 2.04 Å; less sure, for a rearranged joined cell and a rearranged bare slab)"], "bonding": "shortest distance across 1.92 Å (Zn–O, the film's atom first); contacts within 1.17 times their covalent radii and 0.7 Å of both atoms' shortest: Zn–O 4.0 per nm² at 1.92–2.00 Å, P–La 4.8 per nm² at 2.90–3.37 Å, Zn–La 1.6 per nm² at 3.75 Å", "structure": {"cell_A": [[0.0, 8.235, 0.0], [-15.325, 0.0, 0.0], [0.0, 0.0, 57.6]], "symbols": "B O O O La La O O O B B O O O La La O O O B B O O O La La O O O B B O O O La La O O O B B O O O La La O O O B B O O O La La O O O B B O O O La La O O O B B O O O La La O O O B B O O O La La O O O B B O O O La La O O O B B O O O La La O O O B B O O O La La O O O B B O O O La La O O O B B O O O La La O O O B B O O O La La O O O B B O O O La La O O O B B O O O La La O O O B B O O O La La O O O B B O O O La La O O O B B O O O La La O O O B B O O O La La O O O B P P Zn Zn Zn Zn Zn Zn P P P P Zn Zn Zn Zn Zn Zn P P P P Zn Zn Zn Zn Zn Zn P P P P Zn Zn Zn Zn Zn Zn P P P P Zn Zn Zn Zn Zn Zn P P P P Zn Zn Zn Zn Zn Zn P P P P Zn Zn Zn Zn Zn Zn P P P P Zn Zn Zn Zn Zn Zn P P P P Zn Zn Zn Zn Zn Zn P P P P Zn Zn Zn Zn Zn Zn P P P P Zn Zn Zn Zn Zn Zn P P P P Zn Zn Zn Zn Zn Zn P P P P Zn Zn Zn Zn Zn Zn P P P P Zn Zn Zn Zn Zn Zn P P P P Zn Zn Zn Zn Zn Zn P P P P Zn Zn Zn Zn Zn Zn P P", "substrate_atoms": 210, "positions_from_the_learned_potential_A": [[-8.94, 2.05, 7.12], [-10.11, 2.78, 7.23], [-7.76, 2.78, 7.24], [-8.94, 0.69, 7.15], [-8.94, 4.7, 8.11], [-6.39, 0.89, 7.95], [-6.39, 4.76, 8.91], [-5.19, 6.81, 8.85], [-7.57, 6.81, 8.84], [-6.38, 6.14, 8.91], [-8.94, 2.14, 9.94], [-10.13, 1.47, 9.97], [-7.75, 1.47, 9.98], [-8.94, 3.52, 10.08], [-8.94, 7.56, 10.78], [-6.39, 3.44, 10.95], [-6.38, 7.64, 11.75], [-5.2, 5.58, 11.82], [-7.57, 5.58, 11.82], [-6.39, 6.28, 11.84], [-8.94, 1.97, 12.82], [-10.13, 2.66, 12.85], [-7.75, 2.66, 12.85], [-8.94, 0.6, 12.91], [-8.94, 4.81, 13.75], [-6.39, 0.7, 13.83], [-6.39, 4.72, 14.67], [-5.2, 6.78, 14.73], [-7.57, 6.78, 14.73], [-6.39, 6.08, 14.75], [-8.94, 2.15, 15.73], [-10.13, 1.45, 15.75], [-7.75, 1.45, 15.75], [-8.94, 3.52, 15.81], [-8.94, 7.54, 16.65], [-6.39, 3.42, 16.73], [-6.39, 7.64, 17.57], [-5.2, 5.57, 17.63], [-7.57, 5.57, 17.63], [-6.39, 6.27, 17.66], [-8.94, 1.97, 18.63], [-10.13, 2.66, 18.65], [-7.75, 2.66, 18.65], [-8.94, 0.6, 18.72], [-8.94, 4.81, 19.55], [-6.39, 0.7, 19.63], [-6.39, 4.72, 20.47], [-5.2, 6.78, 20.54], [-7.57, 6.78, 20.54], [-6.39, 6.08, 20.56], [-8.93, 2.12, 21.54], [-10.12, 1.42, 21.59], [-7.75, 1.42, 21.56], [-8.93, 3.49, 21.61], [-8.93, 7.49, 22.48], [-6.4, 3.44, 22.51], [-6.36, 7.65, 23.4], [-5.21, 5.57, 23.37], [-7.57, 5.62, 23.73], [-6.37, 6.28, 23.59], [-8.93, 1.95, 24.44], [-10.12, 2.64, 24.51], [-7.75, 2.66, 24.35], [-8.91, 0.59, 24.52], [-9.07, 4.73, 25.49], [-6.31, 0.78, 25.37], [-7.39, 5.43, 27.08], [-5.52, 6.47, 25.99], [-6.94, 7.75, 27.3], [-6.59, 6.51, 26.85], [-3.83, 2.05, 7.12], [-5.01, 2.78, 7.23], [-2.66, 2.78, 7.24], [-3.83, 0.69, 7.15], [-3.83, 4.7, 8.11], [-1.28, 0.89, 7.95], [-1.28, 4.76, 8.91], [-0.08, 6.81, 8.85], [-2.46, 6.81, 8.84], [-1.28, 6.14, 8.91], [-3.83, 2.14, 9.94], [-5.02, 1.47, 9.97], [-2.64, 1.47, 9.98], [-3.83, 3.52, 10.08], [-3.83, 7.56, 10.78], [-1.28, 3.44, 10.95], [-1.28, 7.64, 11.75], [-0.09, 5.58, 11.82], [-2.46, 5.58, 11.82], [-1.28, 6.28, 11.84], [-3.83, 1.97, 12.82], [-5.02, 2.66, 12.85], [-2.64, 2.66, 12.85], [-3.83, 0.6, 12.91], [-3.83, 4.81, 13.75], [-1.28, 0.7, 13.83], [-1.28, 4.72, 14.67], [-0.09, 6.78, 14.73], [-2.46, 6.78, 14.73], [-1.28, 6.08, 14.75], [-3.83, 2.15, 15.73], [-5.02, 1.45, 15.75], [-2.64, 1.45, 15.75], [-3.83, 3.52, 15.81], [-3.83, 7.54, 16.65], [-1.28, 3.42, 16.73], [-1.28, 7.64, 17.57], [-0.09, 5.57, 17.63], [-2.46, 5.57, 17.63], [-1.28, 6.27, 17.66], [-3.83, 1.97, 18.63], [-5.02, 2.66, 18.65], [-2.64, 2.66, 18.65], [-3.83, 0.6, 18.72], [-3.83, 4.81, 19.55], [-1.28, 0.7, 19.63], [-1.28, 4.72, 20.47], [-0.09, 6.78, 20.54], [-2.46, 6.78, 20.54], [-1.28, 6.08, 20.56], [-3.83, 2.16, 21.55], [-5.01, 1.46, 21.58], [-2.65, 1.46, 21.59], [-3.83, 3.52, 21.62], [-3.83, 7.55, 22.43], [-1.27, 3.44, 22.51], [-1.3, 7.64, 23.4], [-0.1, 5.61, 23.74], [-2.46, 5.57, 23.37], [-1.29, 6.28, 23.59], [-3.83, 2.09, 24.48], [-5.02, 2.78, 24.49], [-2.64, 2.78, 24.49], [-3.83, 0.71, 24.55], [-3.83, 4.95, 25.31], [-1.35, 0.78, 25.36], [-0.28, 5.43, 27.08], [-0.73, 7.75, 27.3], [-2.14, 6.47, 25.99], [-1.08, 6.51, 26.85], [-14.05, 2.05, 7.12], [-15.22, 2.78, 7.23], [-12.87, 2.78, 7.24], [-14.04, 0.69, 7.15], [-14.05, 4.7, 8.11], [-11.5, 0.89, 7.95], [-11.49, 4.76, 8.91], [-10.3, 6.81, 8.85], [-12.68, 6.81, 8.84], [-11.49, 6.14, 8.91], [-14.05, 2.14, 9.94], [-15.24, 1.47, 9.97], [-12.86, 1.47, 9.98], [-14.05, 3.52, 10.08], [-14.05, 7.56, 10.78], [-11.49, 3.44, 10.95], [-11.49, 7.64, 11.75], [-10.31, 5.58, 11.82], [-12.68, 5.58, 11.82], [-11.49, 6.28, 11.84], [-14.05, 1.97, 12.82], [-15.23, 2.66, 12.85], [-12.86, 2.66, 12.85], [-14.05, 0.6, 12.91], [-14.05, 4.81, 13.75], [-11.49, 0.7, 13.83], [-11.49, 4.72, 14.67], [-10.31, 6.78, 14.73], [-12.68, 6.78, 14.73], [-11.49, 6.08, 14.75], [-14.05, 2.15, 15.73], [-15.23, 1.45, 15.75], [-12.86, 1.45, 15.75], [-14.05, 3.52, 15.81], [-14.05, 7.54, 16.65], [-11.49, 3.42, 16.73], [-11.49, 7.64, 17.57], [-10.31, 5.57, 17.63], [-12.68, 5.57, 17.63], [-11.49, 6.27, 17.66], [-14.05, 1.97, 18.63], [-15.23, 2.66, 18.65], [-12.86, 2.66, 18.65], [-14.05, 0.6, 18.72], [-14.05, 4.81, 19.55], [-11.49, 0.7, 19.63], [-11.49, 4.72, 20.47], [-10.31, 6.78, 20.54], [-12.68, 6.78, 20.54], [-11.49, 6.08, 20.56], [-14.06, 2.12, 21.54], [-15.24, 1.42, 21.55], [-12.87, 1.42, 21.6], [-14.05, 3.49, 21.61], [-14.06, 7.49, 22.48], [-11.49, 3.38, 22.52], [-11.49, 7.53, 23.26], [-10.31, 5.47, 23.44], [-12.68, 5.47, 23.45], [-11.5, 6.17, 23.44], [-14.06, 1.95, 24.44], [-15.23, 2.66, 24.35], [-12.86, 2.64, 24.51], [-14.07, 0.59, 24.52], [-13.92, 4.73, 25.49], [-11.49, 0.55, 25.3], [-11.49, 4.88, 26.91], [-10.31, 6.78, 26.1], [-12.68, 6.78, 26.12], [-11.49, 6.18, 26.45], [-11.67, 6.57, 50.48], [-7.43, 6.6, 50.32], [-5.66, 6.54, 48.84], [-9.56, 6.44, 49.99], [-11.37, 8.21, 48.73], [-11.4, 4.9, 48.71], [-7.69, 5.0, 48.49], [-7.7, 8.14, 48.5], [-9.6, 4.51, 47.36], [-9.6, 0.46, 47.37], [-5.66, 0.37, 47.4], [-5.67, 4.47, 47.4], [-5.96, 2.41, 46.2], [-9.37, 2.48, 46.21], [-9.37, 6.6, 46.16], [-5.91, 6.55, 46.04], [-11.5, 4.54, 45.66], [-11.48, 0.35, 45.67], [-11.5, 2.44, 44.62], [-7.67, 2.45, 44.61], [-11.5, 6.56, 44.5], [-7.67, 6.57, 44.5], [-7.66, 4.48, 43.43], [-7.69, 0.42, 43.43], [-9.8, 2.42, 43.01], [-5.54, 2.48, 43.02], [-5.56, 6.61, 42.9], [-9.79, 6.52, 42.89], [-9.51, 4.42, 41.72], [-9.58, 0.4, 41.72], [-5.82, 0.48, 41.73], [-5.76, 4.5, 41.73], [-11.46, 4.81, 40.48], [-11.54, 0.09, 40.48], [-7.69, 0.1, 40.35], [-7.64, 4.8, 40.35], [-5.78, 2.48, 40.1], [-9.55, 2.43, 40.1], [-11.5, 2.45, 38.92], [-11.5, 6.57, 38.93], [-7.66, 2.45, 38.8], [-7.66, 6.57, 38.81], [-5.71, 6.55, 37.63], [-9.62, 6.59, 37.63], [-11.47, 0.69, 37.37], [-11.53, 4.22, 37.38], [-7.71, 4.21, 37.26], [-7.62, 0.7, 37.25], [-9.65, 4.6, 36.01], [-9.58, 0.38, 36.01], [-5.68, 0.3, 36.0], [-5.75, 4.52, 36.01], [-5.95, 2.41, 34.84], [-9.39, 2.5, 34.84], [-9.37, 6.6, 34.72], [-5.97, 6.53, 34.72], [-11.52, 4.53, 34.3], [-11.48, 0.36, 34.3], [-11.5, 2.44, 33.23], [-7.69, 2.47, 33.23], [-11.5, 6.55, 33.18], [-7.66, 6.53, 33.15], [-7.7, 4.49, 32.01], [-7.71, 0.4, 32.15], [-9.74, 2.41, 31.64], [-5.61, 2.55, 31.67], [-5.54, 6.67, 31.53], [-9.83, 6.41, 31.56], [-9.57, 4.48, 30.25], [-9.43, 0.21, 30.43], [-5.87, 0.5, 30.4], [-5.86, 4.62, 30.35], [-11.5, 4.3, 28.8], [-11.5, 0.45, 29.49], [-7.7, 0.37, 28.83], [-7.67, 4.52, 28.8], [-5.9, 2.5, 28.7], [-9.56, 2.32, 28.95], [-11.51, 2.03, 27.8], [-7.82, 2.45, 27.5], [-4.01, 6.57, 50.48], [-15.09, 6.6, 50.32], [-13.32, 6.54, 48.84], [-1.9, 6.44, 49.99], [-3.71, 8.21, 48.73], [-3.74, 4.9, 48.71], [-0.02, 5.0, 48.49], [-0.04, 8.14, 48.5], [-1.94, 4.51, 47.36], [-1.94, 0.46, 47.37], [-13.33, 0.37, 47.4], [-13.33, 4.47, 47.4], [-13.62, 2.41, 46.2], [-1.71, 2.48, 46.21], [-1.71, 6.6, 46.16], [-13.57, 6.55, 46.04], [-3.83, 4.54, 45.66], [-3.82, 0.35, 45.67], [-3.84, 2.44, 44.62], [-0.01, 2.45, 44.61], [-3.84, 6.56, 44.5], [-0.01, 6.57, 44.5], [-15.32, 4.48, 43.43], [-0.03, 0.42, 43.43], [-2.14, 2.42, 43.01], [-13.21, 2.48, 43.02], [-13.22, 6.61, 42.9], [-2.12, 6.52, 42.89], [-1.85, 4.42, 41.72], [-1.92, 0.4, 41.72], [-13.48, 0.48, 41.73], [-13.42, 4.5, 41.73], [-3.8, 4.81, 40.48], [-3.88, 0.09, 40.48], [-0.03, 0.1, 40.35], [-15.3, 4.8, 40.35], [-13.45, 2.48, 40.1], [-1.88, 2.43, 40.1], [-3.83, 2.45, 38.92], [-3.83, 6.57, 38.93], [-0.0, 2.45, 38.8], [-0.0, 6.57, 38.81], [-13.38, 6.55, 37.63], [-1.95, 6.59, 37.63], [-3.81, 0.69, 37.37], [-3.86, 4.22, 37.38], [-0.05, 4.21, 37.26], [-15.29, 0.7, 37.25], [-1.99, 4.6, 36.01], [-1.92, 0.38, 36.01], [-13.35, 0.3, 36.0], [-13.41, 4.52, 36.01], [-13.61, 2.41, 34.84], [-1.72, 2.5, 34.84], [-1.71, 6.6, 34.72], [-13.63, 6.53, 34.72], [-3.86, 4.53, 34.3], [-3.82, 0.36, 34.3], [-3.84, 2.44, 33.23], [-15.31, 2.47, 33.23], [-3.84, 6.57, 33.14], [-0.02, 6.53, 33.15], [-15.29, 4.48, 32.01], [-15.3, 0.39, 32.15], [-2.06, 2.5, 31.67], [-13.25, 2.44, 31.64], [-13.18, 6.45, 31.57], [-2.14, 6.62, 31.53], [-1.81, 4.58, 30.36], [-1.81, 0.46, 30.4], [-13.58, 0.24, 30.44], [-13.42, 4.51, 30.24], [-3.84, 4.13, 29.41], [-3.84, 0.86, 29.44], [-15.31, 0.37, 28.84], [-15.32, 4.52, 28.8], [-13.45, 2.34, 28.95], [-1.78, 2.5, 28.7], [-3.84, 2.51, 27.62], [-15.18, 2.45, 27.5]], "relaxed_positions_A": [[-8.94, 2.05, 7.12], [-10.11, 2.78, 7.23], [-7.76, 2.78, 7.24], [-8.94, 0.69, 7.15], [-8.94, 4.7, 8.11], [-6.39, 0.89, 7.95], [-6.39, 4.76, 8.91], [-5.19, 6.81, 8.85], [-7.57, 6.81, 8.84], [-6.38, 6.14, 8.91], [-8.94, 2.14, 9.94], [-10.13, 1.47, 9.97], [-7.75, 1.47, 9.98], [-8.94, 3.52, 10.08], [-8.94, 7.56, 10.78], [-6.39, 3.44, 10.95], [-6.38, 7.64, 11.75], [-5.2, 5.58, 11.82], [-7.57, 5.58, 11.82], [-6.39, 6.28, 11.84], [-8.94, 1.97, 12.82], [-10.13, 2.66, 12.85], [-7.75, 2.66, 12.85], [-8.94, 0.6, 12.91], [-8.94, 4.81, 13.75], [-6.39, 0.7, 13.83], [-6.39, 4.72, 14.67], [-5.2, 6.78, 14.73], [-7.57, 6.78, 14.73], [-6.39, 6.08, 14.75], [-8.94, 2.15, 15.73], [-10.13, 1.45, 15.75], [-7.75, 1.45, 15.75], [-8.94, 3.52, 15.81], [-8.94, 7.54, 16.65], [-6.39, 3.42, 16.73], [-6.39, 7.64, 17.57], [-5.2, 5.57, 17.63], [-7.57, 5.57, 17.63], [-6.39, 6.27, 17.66], [-8.94, 1.97, 18.63], [-10.13, 2.66, 18.65], [-7.75, 2.66, 18.65], [-8.94, 0.6, 18.72], [-8.94, 4.81, 19.55], [-6.39, 0.7, 19.63], [-6.39, 4.72, 20.47], [-5.2, 6.78, 20.54], [-7.57, 6.78, 20.54], [-6.39, 6.08, 20.56], [-8.93, 2.13, 21.54], [-10.12, 1.44, 21.59], [-7.75, 1.43, 21.55], [-8.93, 3.5, 21.6], [-8.93, 7.5, 22.49], [-6.4, 3.44, 22.53], [-6.36, 7.65, 23.41], [-5.21, 5.57, 23.37], [-7.57, 5.62, 23.73], [-6.37, 6.29, 23.6], [-8.93, 1.95, 24.44], [-10.12, 2.64, 24.51], [-7.75, 2.64, 24.35], [-8.93, 0.58, 24.53], [-9.07, 4.74, 25.51], [-6.31, 0.78, 25.4], [-7.43, 5.46, 27.1], [-5.54, 6.45, 26.0], [-6.85, 7.76, 27.37], [-6.59, 6.51, 26.88], [-3.83, 2.05, 7.12], [-5.01, 2.78, 7.23], [-2.66, 2.78, 7.24], [-3.83, 0.69, 7.15], [-3.83, 4.7, 8.11], [-1.28, 0.89, 7.95], [-1.28, 4.76, 8.91], [-0.08, 6.81, 8.85], [-2.46, 6.81, 8.84], [-1.28, 6.14, 8.91], [-3.83, 2.14, 9.94], [-5.02, 1.47, 9.97], [-2.64, 1.47, 9.98], [-3.83, 3.52, 10.08], [-3.83, 7.56, 10.78], [-1.28, 3.44, 10.95], [-1.28, 7.64, 11.75], [-0.09, 5.58, 11.82], [-2.46, 5.58, 11.82], [-1.28, 6.28, 11.84], [-3.83, 1.97, 12.82], [-5.02, 2.66, 12.85], [-2.64, 2.66, 12.85], [-3.83, 0.6, 12.91], [-3.83, 4.81, 13.75], [-1.28, 0.7, 13.83], [-1.28, 4.72, 14.67], [-0.09, 6.78, 14.73], [-2.46, 6.78, 14.73], [-1.28, 6.08, 14.75], [-3.83, 2.15, 15.73], [-5.02, 1.45, 15.75], [-2.64, 1.45, 15.75], [-3.83, 3.52, 15.81], [-3.83, 7.54, 16.65], [-1.28, 3.42, 16.73], [-1.28, 7.64, 17.57], [-0.09, 5.57, 17.63], [-2.46, 5.57, 17.63], [-1.28, 6.27, 17.66], [-3.83, 1.97, 18.63], [-5.02, 2.66, 18.65], [-2.64, 2.66, 18.65], [-3.83, 0.6, 18.72], [-3.83, 4.81, 19.55], [-1.28, 0.7, 19.63], [-1.28, 4.72, 20.47], [-0.09, 6.78, 20.54], [-2.46, 6.78, 20.54], [-1.28, 6.08, 20.56], [-3.83, 2.16, 21.55], [-5.02, 1.47, 21.58], [-2.65, 1.47, 21.58], [-3.83, 3.53, 21.62], [-3.83, 7.56, 22.44], [-1.26, 3.44, 22.53], [-1.3, 7.65, 23.41], [-0.1, 5.62, 23.73], [-2.46, 5.57, 23.37], [-1.29, 6.29, 23.59], [-3.83, 2.08, 24.48], [-5.02, 2.77, 24.49], [-2.64, 2.77, 24.49], [-3.83, 0.71, 24.55], [-3.83, 4.96, 25.31], [-1.35, 0.78, 25.4], [-0.24, 5.46, 27.1], [-0.8, 7.76, 27.36], [-2.13, 6.45, 26.0], [-1.08, 6.51, 26.87], [-14.05, 2.05, 7.12], [-15.22, 2.78, 7.23], [-12.87, 2.78, 7.24], [-14.04, 0.69, 7.15], [-14.05, 4.7, 8.11], [-11.5, 0.89, 7.95], [-11.49, 4.76, 8.91], [-10.3, 6.81, 8.85], [-12.68, 6.81, 8.84], [-11.49, 6.14, 8.91], [-14.05, 2.14, 9.94], [-15.24, 1.47, 9.97], [-12.86, 1.47, 9.98], [-14.05, 3.52, 10.08], [-14.05, 7.56, 10.78], [-11.49, 3.44, 10.95], [-11.49, 7.64, 11.75], [-10.31, 5.58, 11.82], [-12.68, 5.58, 11.82], [-11.49, 6.28, 11.84], [-14.05, 1.97, 12.82], [-15.23, 2.66, 12.85], [-12.86, 2.66, 12.85], [-14.05, 0.6, 12.91], [-14.05, 4.81, 13.75], [-11.49, 0.7, 13.83], [-11.49, 4.72, 14.67], [-10.31, 6.78, 14.73], [-12.68, 6.78, 14.73], [-11.49, 6.08, 14.75], [-14.05, 2.15, 15.73], [-15.23, 1.45, 15.75], [-12.86, 1.45, 15.75], [-14.05, 3.52, 15.81], [-14.05, 7.54, 16.65], [-11.49, 3.42, 16.73], [-11.49, 7.64, 17.57], [-10.31, 5.57, 17.63], [-12.68, 5.57, 17.63], [-11.49, 6.27, 17.66], [-14.05, 1.97, 18.63], [-15.23, 2.66, 18.65], [-12.86, 2.66, 18.65], [-14.05, 0.6, 18.72], [-14.05, 4.81, 19.55], [-11.49, 0.7, 19.63], [-11.49, 4.72, 20.47], [-10.31, 6.78, 20.54], [-12.68, 6.78, 20.54], [-11.49, 6.08, 20.56], [-14.06, 2.13, 21.54], [-15.24, 1.43, 21.55], [-12.87, 1.44, 21.59], [-14.05, 3.5, 21.6], [-14.06, 7.5, 22.49], [-11.49, 3.39, 22.53], [-11.49, 7.54, 23.26], [-10.31, 5.49, 23.45], [-12.68, 5.49, 23.45], [-11.49, 6.18, 23.44], [-14.06, 1.95, 24.44], [-15.24, 2.64, 24.35], [-12.87, 2.64, 24.51], [-14.06, 0.58, 24.53], [-13.91, 4.74, 25.51], [-11.49, 0.56, 25.31], [-11.49, 4.87, 26.89], [-10.3, 6.79, 26.14], [-12.68, 6.78, 26.14], [-11.49, 6.18, 26.46], [-11.67, 6.59, 50.54], [-7.43, 6.62, 50.38], [-5.66, 6.56, 48.89], [-9.56, 6.45, 50.04], [-11.37, 8.22, 48.78], [-11.4, 4.92, 48.77], [-7.68, 5.02, 48.55], [-7.7, 8.15, 48.56], [-9.6, 4.53, 47.42], [-9.6, 0.47, 47.43], [-5.66, 0.38, 47.46], [-5.67, 4.48, 47.45], [-5.96, 2.43, 46.26], [-9.37, 2.49, 46.27], [-9.37, 6.62, 46.22], [-5.91, 6.56, 46.1], [-11.49, 4.55, 45.72], [-11.48, 0.37, 45.73], [-11.5, 2.46, 44.67], [-7.67, 2.46, 44.67], [-11.5, 6.57, 44.56], [-7.67, 6.58, 44.56], [-7.66, 4.49, 43.49], [-7.69, 0.43, 43.49], [-9.8, 2.43, 43.07], [-5.54, 2.5, 43.08], [-5.56, 6.62, 42.96], [-9.79, 6.53, 42.95], [-9.51, 4.43, 41.78], [-9.58, 0.41, 41.78], [-5.82, 0.49, 41.78], [-5.76, 4.51, 41.78], [-11.46, 4.82, 40.54], [-11.54, 0.11, 40.54], [-7.69, 0.11, 40.41], [-7.64, 4.81, 40.41], [-5.78, 2.49, 40.16], [-9.54, 2.44, 40.16], [-11.5, 2.47, 38.97], [-11.5, 6.58, 38.99], [-7.66, 2.46, 38.86], [-7.66, 6.58, 38.87], [-5.71, 6.56, 37.68], [-9.61, 6.61, 37.68], [-11.47, 0.7, 37.43], [-11.53, 4.23, 37.44], [-7.71, 4.23, 37.31], [-7.62, 0.71, 37.3], [-9.65, 4.61, 36.07], [-9.58, 0.39, 36.06], [-5.68, 0.32, 36.06], [-5.75, 4.53, 36.06], [-5.95, 2.42, 34.89], [-9.39, 2.51, 34.9], [-9.37, 6.61, 34.77], [-5.97, 6.55, 34.77], [-11.52, 4.54, 34.36], [-11.48, 0.37, 34.36], [-11.5, 2.46, 33.29], [-7.69, 2.47, 33.27], [-11.5, 6.57, 33.21], [-7.66, 6.53, 33.21], [-7.69, 4.49, 32.05], [-7.7, 0.39, 32.2], [-9.75, 2.42, 31.67], [-5.6, 2.57, 31.72], [-5.53, 6.69, 31.55], [-9.82, 6.41, 31.61], [-9.58, 4.48, 30.28], [-9.43, 0.21, 30.47], [-5.86, 0.54, 30.45], [-5.85, 4.65, 30.37], [-11.5, 4.26, 28.8], [-11.5, 0.45, 29.54], [-7.69, 0.4, 28.87], [-7.68, 4.52, 28.83], [-5.91, 2.5, 28.71], [-9.55, 2.3, 28.96], [-11.5, 2.0, 27.83], [-7.83, 2.47, 27.49], [-4.01, 6.59, 50.54], [-15.09, 6.62, 50.38], [-13.32, 6.56, 48.89], [-1.89, 6.45, 50.04], [-3.71, 8.22, 48.78], [-3.74, 4.92, 48.77], [-0.02, 5.02, 48.55], [-0.04, 8.15, 48.56], [-1.94, 4.53, 47.42], [-1.94, 0.47, 47.43], [-13.33, 0.38, 47.46], [-13.33, 4.48, 47.45], [-13.62, 2.43, 46.26], [-1.71, 2.49, 46.27], [-1.71, 6.62, 46.22], [-13.57, 6.56, 46.1], [-3.83, 4.55, 45.72], [-3.82, 0.37, 45.73], [-3.84, 2.46, 44.67], [-0.01, 2.46, 44.67], [-3.84, 6.57, 44.56], [-0.01, 6.58, 44.56], [-15.32, 4.49, 43.49], [-0.03, 0.43, 43.49], [-2.14, 2.43, 43.07], [-13.21, 2.5, 43.08], [-13.22, 6.62, 42.96], [-2.12, 6.53, 42.95], [-1.85, 4.43, 41.78], [-1.92, 0.41, 41.78], [-13.48, 0.49, 41.78], [-13.42, 4.51, 41.78], [-3.8, 4.82, 40.54], [-3.88, 0.11, 40.54], [-0.03, 0.11, 40.41], [-15.3, 4.81, 40.41], [-13.45, 2.49, 40.16], [-1.88, 2.44, 40.16], [-3.83, 2.47, 38.97], [-3.83, 6.58, 38.99], [-0.0, 2.46, 38.86], [-0.0, 6.58, 38.87], [-13.38, 6.56, 37.68], [-1.95, 6.61, 37.68], [-3.81, 0.7, 37.43], [-3.86, 4.23, 37.44], [-0.05, 4.23, 37.31], [-15.29, 0.71, 37.3], [-1.99, 4.61, 36.07], [-1.92, 0.39, 36.06], [-13.34, 0.32, 36.06], [-13.41, 4.53, 36.06], [-13.61, 2.42, 34.89], [-1.72, 2.51, 34.9], [-1.71, 6.61, 34.77], [-13.63, 6.55, 34.77], [-3.86, 4.54, 34.36], [-3.82, 0.37, 34.36], [-3.84, 2.46, 33.29], [-15.32, 2.47, 33.28], [-3.84, 6.58, 33.18], [-0.02, 6.53, 33.21], [-15.31, 4.49, 32.06], [-15.32, 0.39, 32.2], [-2.07, 2.52, 31.72], [-13.24, 2.46, 31.68], [-13.18, 6.45, 31.61], [-2.15, 6.65, 31.54], [-1.82, 4.61, 30.37], [-1.82, 0.5, 30.43], [-13.58, 0.25, 30.48], [-13.41, 4.51, 30.28], [-3.84, 4.13, 29.42], [-3.84, 0.84, 29.42], [-15.31, 0.4, 28.87], [-15.31, 4.52, 28.83], [-13.46, 2.31, 28.97], [-1.77, 2.51, 28.7], [-3.84, 2.5, 27.62], [-15.17, 2.47, 27.49]], "largest_force_eV_per_A": 0.019}, "notes_on_the_results": {"warnings": ["Zn₃P₂'s bare levels, and so the dipole, are those of its partly filled plane, and may be far from a real surface's. So may the line-up, where the crystals hardly bond.", "The joined cell has rearranged, moving an atom of O in LaBO₃ by 1.6 Å, and another search could end elsewhere.", "Alone, the slab of Zn₃P₂ has rearranged, moving an atom of Zn by 1.5 Å. Its bare levels are that slab's, and the work is measured against it."]}, "run_times": ["structure search with the learned potential PET-MAD and D3 (370 atoms): 1,525 s on 16 vCPUs (AMD EPYC).", "r²SCAN+rVV10 potentials and edges of a bulk crystal in our DFT code, 2 runs (20 to 40 atoms): 9 to 21 s each on 16 vCPUs (AMD EPYC).", "HSE06 band edges of a bulk crystal in our DFT code (20 atoms): 14 s on 16 vCPUs (AMD EPYC).", "HSE06 band edges of a bulk crystal in our DFT code (40 atoms): 12 s on 60 vCPUs (AMD EPYC).", "r²SCAN+rVV10 relaxation of a slab in our DFT code, 6 runs (160 to 370 atoms): 321 to 3,823 s each on 16 vCPUs (AMD EPYC, Intel Xeon).", "r²SCAN+rVV10 single point of a slab in our DFT code, 2 runs (370 atoms): 405 to 605 s each on 60 vCPUs (AMD EPYC).", "r²SCAN+rVV10 single point of a slab in our DFT code, 3 runs (160 to 210 atoms): 126 to 149 s each on 16 vCPUs (AMD EPYC)."]}